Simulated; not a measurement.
{"formula": "CuZnF5", "space_group": "C2/c", "property": "band gap", "method": {"name": "HSE06, without phonons or spin–orbit coupling", "program": "dft", "known_error": "In our tests on 44 magnetic insulators of 3d metals, HSE06 missed the measured gap, mostly an edge of absorption, by 0.7 eV on average, and was usually too wide."}, "notes": ["Whether the gap is direct is judged in the zone of the magnetic cell, which is twice as large as the crystal's primitive cell and folds its bands.", "Excitations within a partly filled d shell can absorb light far below this gap.", "The remaining notes are on the crystal's structure and ground state.", "r²SCAN can choose the wrong magnetic order, or give one to a crystal that really has none."], "caution": "The crystal's structure or ground state is in some doubt; see the notes after the results.", "values": {"band_gap_eV": 3.0, "gap_type": "direct", "least_direct_gap_eV": 3.0}, "structure": {"cell": {"a": 8.291, "b": 6.092, "c": 7.221, "beta": 115.63}, "sites": [["Cu", "4a", 0, 0, 0], ["Zn", "4e", 0, 0.4706, 0.25], ["F", "4e", 0, 0.0938, 0.25], ["F", "8f", 0.026, 0.3019, 0.9673], ["F", "8f", 0.2468, 0.0465, 0.6349]], "relaxed_in": "r²SCAN", "starting_structure": "a guess, made by putting other elements into another crystal's structure, and relaxing or resizing it with learned potentials"}, "ground_state": {"method": "r²SCAN", "program": "dft", "energy_above_hull_meV_per_atom": 41, "band_gap_eV": 1.02, "magnetic_order": "antiferromagnetic"}, "notes_on_the_results": {"notes": ["The remaining notes are on the crystal's structure and ground state.", "In its magnetic order, a distortion strains the crystal by up to 1.2% and shifts atoms by up to 0.09 Å, which is averaged out in the structure that is given."]}, "run_times": {"this_property": ["HSE06 single point with band energies (28 atoms, 24 k-points, bands at 6 k-points, spin-polarised): 2.5 min on 16 vCPUs (Intel Xeon)."]}}